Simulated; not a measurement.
{"material": "Fm-3m PbTe(100) on R-3m ScAlCO(01-12)", "family": "junctions of semiconductors and insulators", "design": {"substrate": "ScAlCO", "film": "PbTe", "fit": 1}, "method": "One abrupt interface between two stoichiometric slabs in vacuum, at 0 K, with the film strained to the substrate. Indices are on the axes of each space group's standard setting. Each crystal was relaxed beforehand in r²SCAN+rVV10 in VASP. The learned potential PET-MAD ranked its faces and endings, and with D3 chose the arrangement, and but for magnetic metals and some other magnets set the film's thinning and inner displacements and each slab's far face, which DFT holds as they are. r²SCAN+rVV10 in our DFT code (PAW, 480 eV, dipole correction) relaxed up to 6 Å on each side of the interface, and the same atoms of each slab alone, for up to three pairs of endings. The values are those of the pair with the highest work of separation less the cost of its two cuts, which is the potential's less what the bare slabs gain in DFT. Band edges are those of the unstrained bulk crystals in HSE06, plus any spin–orbit shift, lined up by the atoms' potentials in each slab's middle, and followed to the interface along any field there. The spin–orbit shifts of PbTe are HSE06's own, on that build. They're how far the whole zone's edges move, against the mean potential, when the coupling is turned on.", "check_against_measurements": {"summary": "The valence offsets were compared with published measurements on 103 pairs, whatever face was measured, and the conduction offsets on 40, many of them derived from measured gaps. They were 0.91 and 0.93 eV off (root mean square). Half of the valence offsets were within 0.38 eV, but 19 missed by over 1 eV, and the worst by 3.9 eV. Sorted afterwards, those with a face that is said to be made neutral by a partly filled plane, or with a warning of a field, did no better than predicting no change, and those with a gap of over 6 eV were about 1.2 eV off. The work and the dipole are unchecked. About a fifth of the library was added after this comparison: most of its magnets, ordered alloys and semimetals, every crystal of over 24 atoms, and those with Pr, Nd or a noble gas.", "properties": {"valence offset": {"bar": "missed, with a mean error in a change of 0.92 eV, against a bar of 0.35 and 1.76 for predicting no change", "least_change_taken_as_resolved": "0.95 eV"}, "conduction offset": {"bar": "missed, with a mean error in a change of 0.70 eV, against a bar of 0.35 and 1.42 for predicting no change", "least_change_taken_as_resolved": "0.95 eV"}}}, "known_limit": "Our DFT code often warns that a k-mesh, which is shifted off Γ, lacks the crystal's symmetry. For 107 bulk crystals with that warning, the HSE06 gaps were within 0.1 eV of VASP's. Its effect on the slabs is untested.", "warnings": ["Nothing tests how far the two crystals would react in time, or whether this interface could be grown. Other faces, endings or oxygen contents can give very different values."], "caution": "Some of these results are doubtful; see the notes after them.", "substrate": {"formula": "ScAlCO", "space_group": "R-3m", "lattice_lengths_A": [3.268, 3.268, 30.049], "face": "(01-12)", "cells_in_the_ending": 1, "outer_planes_before_relaxing": "Al, O at 0.3 Å, C at 0.8 Å, Sc₂ at 1.5 Å (the cut goes through a plane of Al₂O, and leaves it partly filled, with Al)", "on_the_relaxed_bare_face": "each element's outermost atom lies at a depth of 0.0 Å for Al, 0.1 Å for O, 0.4 Å for C and 1.1 Å for Sc", "hse06_gap_eV": 1.17, "r2scan_rvv10_gap_without_spin_orbit_coupling_eV": 0.6, "spin_orbit_coupling_included": false, "bare_ionisation_energy_eV": 3.65, "bare_electron_affinity_eV": 2.48}, "film": {"formula": "PbTe", "space_group": "Fm-3m", "lattice_lengths_A": [6.508, 6.508, 6.508], "face": "(100)", "cells_in_the_ending": 1, "outer_planes_before_relaxing": "PbTe, PbTe at 3.3 Å", "on_the_relaxed_bare_face": "each element's outermost atom lies at a depth of 0.0 Å for Te and 0.1 Å for Pb", "note": "The lattice lengths are the unstrained crystal's, and the bare levels the strained film's.", "hse06_gap_eV": 0.2, "r2scan_rvv10_gap_without_spin_orbit_coupling_eV": 1.03, "spin_orbit_coupling_included": true, "bare_ionisation_energy_eV": 4.78, "bare_electron_affinity_eV": 4.58}, "fit": "3 cells of PbTe(100) on 2 of ScAlCO(01-12), with [001] along [2-1-10], in 66.6 Å² and 170 atoms; the film is strained by +4.4% and +0.4% in the plane and −0.2% along its normal", "values": {"valence_offset_eV": null, "conduction_offset_eV": null, "work_of_separation_J_per_m2": 0.51, "shortest_distance_across_A": 2.53, "interface_dipole_eV": null, "alignment": null}, "standard_errors": {}, "definitions": {"valence_offset_eV": "The film's valence edge less the substrate's.", "conduction_offset_eV": "The film's conduction edge less the substrate's.", "work_of_separation_J_per_m2": "The energy to part the interface into two relaxed slabs, with the film still strained.", "shortest_distance_across_A": "The shortest distance between an atom of the substrate and one of the film.", "interface_dipole_eV": "How far joining raises the film's levels against the substrate's, from where a common vacuum level puts them."}, "search": ["the learned potential PET-MAD, with D3's dispersion, relaxed 32 placings, and has a work of separation of 0.53 J/m² for this one", "ScAlCO ends, before relaxing and in one cell of its face, in Al, O at 0.3 Å, C at 0.8 Å, Sc₂ at 1.5 Å (the cut goes through a plane of Al₂O, and leaves it partly filled, with Al)", "PbTe ends, before relaxing and in one cell of its face, in PbTe, PbTe at 3.3 Å"], "other_endings": [], "bonding": "shortest distance across 2.53 Å (Pb–C, the film's atom first); contacts within 1.17 times their covalent radii and 0.7 Å of both atoms' shortest: Pb–C 1.5 per nm² at 2.53 Å, Te–Al 1.5 per nm² at 2.76 Å, Te–Sc 1.5 per nm² at 3.14 Å, Pb–Sc 3.0 per nm² at 3.18–3.65 Å", "structure": {"cell_A": [[-6.537, 0.0, 0.0], [-3.268, -10.192, 0.0], [0.0, 0.0, 57.6]], "symbols": "Al O C Sc Sc C O Al Al O C Sc Sc C O Al Al O C Sc Sc C O Al Al O C Sc Sc C O Al Al O C Sc Sc C O Al Al O C Sc Sc C O Al Al O C Sc Sc C O Al Al O C Sc Sc C O Al Al O C Sc Sc C O Al Al O C Sc Sc C O Al Al O C Sc Sc C O Al Al O C Sc Sc C O Al Al O C Sc Sc C O Al Al O C Sc Sc C O Al Al O C Sc Sc C O Al Al O C Sc Sc C O Al Pb Te Pb Te Pb Te Pb Te Pb Te Pb Te Pb Te Pb Te Pb Te Pb Te Pb Te Pb Te Pb Te Pb Te Pb Te Pb Te Pb Te Pb Te Pb Te Pb Te Pb Te", "substrate_atoms": 128, "positions_from_the_learned_potential_A": [[-6.54, -1.1, 7.01], [-6.54, -2.88, 7.11], [-4.9, -0.23, 7.46], [-4.9, -3.59, 8.15], [-6.54, -8.67, 8.14], [-4.9, -7.25, 8.79], [-6.54, -4.49, 9.23], [-4.9, -0.52, 9.49], [-6.54, -6.31, 9.53], [-4.9, -2.35, 9.81], [-6.54, -9.85, 10.23], [-6.54, -3.21, 10.93], [-4.9, -8.21, 10.92], [-6.54, -6.61, 11.56], [-4.9, -3.95, 12.03], [-6.54, -0.01, 12.23], [-4.9, -5.75, 12.35], [-6.54, -1.81, 12.57], [-4.9, -9.33, 13.03], [-4.9, -2.62, 13.68], [-6.54, -7.72, 13.68], [-4.9, -6.1, 14.34], [-6.54, -3.43, 14.8], [-4.9, -9.68, 15.01], [-6.54, -5.23, 15.14], [-4.9, -1.29, 15.35], [-6.54, -8.8, 15.81], [-6.54, -2.1, 16.47], [-4.9, -7.19, 16.47], [-6.54, -5.58, 17.12], [-4.9, -2.9, 17.58], [-6.54, -9.16, 17.8], [-4.9, -4.7, 17.92], [-6.54, -0.76, 18.14], [-4.9, -8.28, 18.59], [-4.9, -1.57, 19.25], [-6.54, -6.67, 19.25], [-4.9, -5.06, 19.9], [-6.54, -2.38, 20.36], [-4.9, -8.63, 20.58], [-3.27, -4.18, 20.7], [-4.9, -0.24, 20.92], [-6.54, -7.76, 21.37], [-6.54, -1.05, 22.03], [-4.9, -6.14, 22.03], [-3.27, -4.53, 22.69], [-4.9, -1.86, 23.14], [-6.54, -8.1, 23.35], [-4.9, -3.66, 23.48], [-3.27, -9.9, 23.66], [-4.91, -7.22, 24.14], [-4.91, -0.47, 24.8], [-6.54, -5.63, 24.79], [-4.92, -4.04, 25.47], [-6.52, -1.31, 25.87], [-4.88, -7.56, 26.15], [-3.28, -3.18, 26.21], [-4.9, -9.35, 26.42], [-6.54, -6.69, 27.0], [-3.25, -0.14, 27.52], [-4.89, -5.16, 27.57], [-3.27, -3.56, 28.25], [-4.87, -0.91, 28.46], [-4.93, -2.65, 28.73], [-3.27, -1.1, 7.01], [-3.27, -2.88, 7.11], [-1.63, -0.23, 7.46], [-1.63, -3.59, 8.15], [-3.27, -8.67, 8.14], [-8.17, -7.25, 8.79], [-3.27, -4.49, 9.23], [-1.63, -0.52, 9.49], [-3.27, -6.31, 9.53], [-1.64, -2.35, 9.81], [-3.27, -9.85, 10.23], [-3.27, -3.21, 10.93], [-8.17, -8.21, 10.92], [-3.27, -6.61, 11.56], [-1.63, -3.95, 12.03], [-3.27, -0.01, 12.23], [-8.17, -5.75, 12.35], [-3.27, -1.81, 12.57], [-8.17, -9.33, 13.03], [-1.63, -2.62, 13.68], [-3.27, -7.72, 13.68], [-8.17, -6.1, 14.34], [-3.27, -3.43, 14.8], [-8.17, -9.68, 15.01], [-3.27, -5.23, 15.14], [-1.63, -1.29, 15.35], [-3.27, -8.8, 15.81], [-3.27, -2.1, 16.47], [-8.17, -7.19, 16.47], [-3.27, -5.58, 17.12], [-1.63, -2.9, 17.58], [-3.27, -9.16, 17.8], [-1.63, -4.7, 17.92], [-3.27, -0.76, 18.14], [-8.17, -8.28, 18.59], [-1.63, -1.57, 19.25], [-3.27, -6.67, 19.25], [-1.63, -5.06, 19.9], [-3.27, -2.38, 20.36], [-8.17, -8.63, 20.58], [-6.54, -4.18, 20.7], [-1.63, -0.24, 20.92], [-3.27, -7.76, 21.37], [-3.27, -1.05, 22.03], [-8.17, -6.14, 22.03], [-6.54, -4.53, 22.69], [-1.63, -1.86, 23.14], [-3.27, -8.09, 23.35], [-1.64, -3.66, 23.48], [-6.53, -9.91, 23.68], [-8.16, -7.24, 24.15], [-1.61, -0.49, 24.8], [-3.27, -5.64, 24.79], [-1.63, -4.03, 25.47], [-3.27, -1.37, 25.86], [-8.19, -7.56, 26.16], [-6.54, -3.11, 26.22], [-8.15, -9.36, 26.44], [-3.28, -6.6, 26.88], [-3.24, -10.1, 27.64], [-1.65, -5.13, 27.54], [-6.57, -3.5, 28.19], [-1.59, -0.86, 28.39], [-1.64, -2.59, 28.82], [-5.85, -8.58, 50.46], [-9.1, -8.87, 50.59], [-9.1, -8.77, 47.47], [-5.83, -8.84, 47.41], [-5.84, -8.75, 44.08], [-9.11, -8.75, 44.08], [-9.11, -8.75, 40.83], [-5.84, -8.75, 40.83], [-5.84, -8.75, 37.59], [-9.11, -8.75, 37.59], [-9.09, -8.82, 34.44], [-5.84, -8.8, 34.4], [-6.39, -7.73, 29.27], [-2.89, -8.41, 30.15], [-5.85, -1.78, 50.46], [-2.56, -2.08, 50.59], [-2.56, -1.98, 47.47], [-5.83, -2.05, 47.41], [-5.84, -1.96, 44.08], [-2.57, -1.96, 44.08], [-2.57, -1.96, 40.83], [-5.84, -1.96, 40.83], [-5.84, -1.96, 37.59], [-2.57, -1.96, 37.59], [-2.51, -2.17, 34.44], [-5.77, -1.82, 34.34], [-5.9, -1.1, 31.31], [-2.41, -1.85, 31.34], [-2.58, -5.18, 50.46], [-5.83, -5.48, 50.59], [-5.83, -5.37, 47.47], [-2.56, -5.44, 47.41], [-2.57, -5.36, 44.08], [-5.84, -5.36, 44.08], [-5.84, -5.36, 40.83], [-2.57, -5.36, 40.83], [-2.57, -5.36, 37.59], [-5.84, -5.36, 37.59], [-5.86, -5.73, 34.27], [-2.6, -5.34, 34.24], [-2.87, -4.97, 30.92], [-5.98, -5.41, 31.06]], "relaxed_positions_A": [[-6.54, -1.1, 7.01], [-6.54, -2.88, 7.11], [-4.9, -0.23, 7.46], [-4.9, -3.59, 8.15], [-6.54, -8.67, 8.14], [-4.9, -7.25, 8.79], [-6.54, -4.49, 9.23], [-4.9, -0.52, 9.49], [-6.54, -6.31, 9.53], [-4.9, -2.35, 9.81], [-6.54, -9.85, 10.23], [-6.54, -3.21, 10.93], [-4.9, -8.21, 10.92], [-6.54, -6.61, 11.56], [-4.9, -3.95, 12.03], [-6.54, -0.01, 12.23], [-4.9, -5.75, 12.35], [-6.54, -1.81, 12.57], [-4.9, -9.33, 13.03], [-4.9, -2.62, 13.68], [-6.54, -7.72, 13.68], [-4.9, -6.1, 14.34], [-6.54, -3.43, 14.8], [-4.9, -9.68, 15.01], [-6.54, -5.23, 15.14], [-4.9, -1.29, 15.35], [-6.54, -8.8, 15.81], [-6.54, -2.1, 16.47], [-4.9, -7.19, 16.47], [-6.54, -5.58, 17.12], [-4.9, -2.9, 17.58], [-6.54, -9.16, 17.8], [-4.9, -4.7, 17.92], [-6.54, -0.76, 18.14], [-4.9, -8.28, 18.59], [-4.9, -1.57, 19.25], [-6.54, -6.67, 19.25], [-4.9, -5.06, 19.9], [-6.54, -2.38, 20.36], [-4.9, -8.63, 20.58], [-3.27, -4.18, 20.7], [-4.9, -0.24, 20.92], [-6.54, -7.76, 21.37], [-6.54, -1.05, 22.03], [-4.9, -6.14, 22.03], [-3.27, -4.53, 22.69], [-4.9, -1.86, 23.14], [-6.54, -8.11, 23.36], [-4.9, -3.66, 23.48], [-3.27, -9.9, 23.67], [-4.91, -7.22, 24.15], [-4.91, -0.49, 24.8], [-6.54, -5.62, 24.78], [-4.92, -4.04, 25.47], [-6.53, -1.31, 25.87], [-4.89, -7.58, 26.16], [-3.27, -3.18, 26.2], [-4.91, -9.36, 26.42], [-6.54, -6.71, 27.02], [-3.25, -0.14, 27.53], [-4.88, -5.16, 27.57], [-3.27, -3.56, 28.22], [-4.89, -0.9, 28.45], [-4.92, -2.64, 28.71], [-3.27, -1.1, 7.01], [-3.27, -2.88, 7.11], [-1.63, -0.23, 7.46], [-1.63, -3.59, 8.15], [-3.27, -8.67, 8.14], [-8.17, -7.25, 8.79], [-3.27, -4.49, 9.23], [-1.63, -0.52, 9.49], [-3.27, -6.31, 9.53], [-1.64, -2.35, 9.81], [-3.27, -9.85, 10.23], [-3.27, -3.21, 10.93], [-8.17, -8.21, 10.92], [-3.27, -6.61, 11.56], [-1.63, -3.95, 12.03], [-3.27, -0.01, 12.23], [-8.17, -5.75, 12.35], [-3.27, -1.81, 12.57], [-8.17, -9.33, 13.03], [-1.63, -2.62, 13.68], [-3.27, -7.72, 13.68], [-8.17, -6.1, 14.34], [-3.27, -3.43, 14.8], [-8.17, -9.68, 15.01], [-3.27, -5.23, 15.14], [-1.63, -1.29, 15.35], [-3.27, -8.8, 15.81], [-3.27, -2.1, 16.47], [-8.17, -7.19, 16.47], [-3.27, -5.58, 17.12], [-1.63, -2.9, 17.58], [-3.27, -9.16, 17.8], [-1.63, -4.7, 17.92], [-3.27, -0.76, 18.14], [-8.17, -8.28, 18.59], [-1.63, -1.57, 19.25], [-3.27, -6.67, 19.25], [-1.63, -5.06, 19.9], [-3.27, -2.38, 20.36], [-8.17, -8.63, 20.58], [-6.54, -4.18, 20.7], [-1.63, -0.24, 20.92], [-3.27, -7.76, 21.37], [-3.27, -1.05, 22.03], [-8.17, -6.14, 22.03], [-6.54, -4.53, 22.69], [-1.63, -1.86, 23.14], [-3.27, -8.1, 23.36], [-1.64, -3.66, 23.47], [-6.53, -9.91, 23.68], [-8.16, -7.22, 24.16], [-1.61, -0.5, 24.81], [-3.27, -5.65, 24.79], [-1.63, -4.04, 25.47], [-3.26, -1.37, 25.86], [-8.18, -7.58, 26.18], [-6.54, -3.11, 26.22], [-8.14, -9.37, 26.44], [-3.28, -6.63, 26.9], [-3.25, -10.08, 27.64], [-1.65, -5.13, 27.55], [-6.57, -3.51, 28.2], [-1.58, -0.86, 28.4], [-1.65, -2.59, 28.82], [-5.85, -8.51, 50.43], [-9.11, -8.8, 50.55], [-9.11, -8.7, 47.44], [-5.83, -8.77, 47.37], [-5.84, -8.69, 44.05], [-9.11, -8.69, 44.05], [-9.11, -8.69, 40.8], [-5.84, -8.69, 40.8], [-5.84, -8.69, 37.55], [-9.11, -8.69, 37.55], [-9.1, -8.76, 34.41], [-5.83, -8.79, 34.34], [-6.32, -7.73, 29.33], [-2.83, -8.45, 30.28], [-5.85, -1.71, 50.43], [-2.57, -2.01, 50.55], [-2.57, -1.91, 47.44], [-5.83, -1.98, 47.37], [-5.84, -1.89, 44.05], [-2.57, -1.89, 44.05], [-2.57, -1.89, 40.8], [-5.84, -1.89, 40.8], [-5.84, -1.89, 37.55], [-2.57, -1.89, 37.55], [-2.47, -2.14, 34.41], [-5.79, -1.78, 34.3], [-5.96, -1.16, 31.3], [-2.58, -1.88, 31.32], [-2.58, -5.11, 50.43], [-5.84, -5.41, 50.55], [-5.84, -5.31, 47.44], [-2.57, -5.38, 47.37], [-2.57, -5.29, 44.05], [-5.84, -5.29, 44.05], [-5.84, -5.29, 40.8], [-2.57, -5.29, 40.8], [-2.57, -5.29, 37.55], [-5.84, -5.29, 37.55], [-5.84, -5.72, 34.21], [-2.58, -5.33, 34.24], [-2.87, -5.01, 30.99], [-5.98, -5.33, 31.08]], "largest_force_eV_per_A": 0.017}, "notes_on_the_results": {"warnings": ["ScAlCO's bare levels, and so the dipole, are those of its partly filled plane, and may be far from a real surface's. So may the line-up, where the crystals hardly bond.", "Spin–orbit coupling may close or invert PbTe's gap, so its edges may be out by a few tenths of an eV.", "The joined cell has rearranged, moving an atom of Pb in PbTe by 2.0 Å, and another search could end elsewhere.", "The comparison with measurements had no search of the whole zone, and took every spin–orbit shift from r²SCAN, so it doesn't test how the edges of PbTe are found here."], "why_null": "Values of valence_offset_eV, conduction_offset_eV, interface_dipole_eV and alignment that aren't known to be sound are left out."}, "run_times": ["structure search with the learned potential PET-MAD and D3 (170 atoms): 231 s on 16 vCPUs (Intel Xeon).", "r²SCAN+rVV10 potentials and edges of a bulk crystal in our DFT code, 2 runs (2 to 8 atoms): 5 to 8 s each on 16 vCPUs (AMD EPYC, Intel Xeon).", "HSE06 band edges of a bulk crystal in our DFT code, 2 runs (2 to 8 atoms): 6 to 7 s each on 16 vCPUs (AMD EPYC).", "r²SCAN+rVV10 relaxation of a slab in our DFT code, 3 runs (42 to 170 atoms): 46 to 630 s each on 16 vCPUs (AMD EPYC, Intel Xeon).", "r²SCAN+rVV10 single point of a slab in our DFT code, 3 runs (42 to 170 atoms): 38 to 222 s each on 16 vCPUs (AMD EPYC, Intel Xeon).", "HSE06 band edges of ScAlCO, at listed points and over the zone, in our DFT code (8 atoms): 12 s on 16 vCPUs (Intel Xeon).", "HSE06 band edges of PbTe, at listed points and over the zone, in our DFT code (2 atoms): 8 s on 16 vCPUs (AMD EPYC).", "HSE06 band edges of PbTe over the zone, without and with spin–orbit coupling, each started from r²SCAN, in our DFT code (2 atoms): 23 s on 16 vCPUs (Intel Xeon)."]}